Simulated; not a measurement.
{"material": "I4/mcm CuAl₂(110) on C2/m SrBi₂O₄(100)", "family": "metals on semiconductors and insulators", "design": {"substrate": "SrBi2O4", "film": "CuAl2", "fit": 1}, "method": "One abrupt interface between two stoichiometric slabs in vacuum, at 0 K, with the film strained to the substrate. Indices are on the axes of each space group's standard setting. Each crystal was relaxed beforehand in r²SCAN+rVV10 in VASP. The learned potential PET-MAD ranked its faces and endings, and with D3 chose the arrangement, and but for magnetic metals and some other magnets set the film's thinning and inner displacements and each slab's far face, which DFT holds as they are. r²SCAN+rVV10 in our DFT code (PAW, 480 eV, dipole correction) relaxed up to 6 Å on each side of the interface, and the same atoms of each slab alone, for up to three pairs of endings. The values are those of the pair with the highest work of separation less the cost of its two cuts, which is the potential's less what the bare slabs gain in DFT. Band edges are those of the unstrained bulk crystals in HSE06, plus any spin–orbit shift from r²SCAN in VASP, lined up by the atoms' potentials in each slab's middle, and followed to the interface along any field there.", "check_against_measurements": {"summary": "The barriers were compared with published measurements on 249 pairs, whatever face was measured and with a pair's two barriers related by its measured gap, and were 0.45 eV off for electrons and 0.53 for holes (root mean square), with the largest misses on wide gaps. Their differences between two substrates under one metal beat predicting none, though for electrons only narrowly without the gaps of over 5 eV, but those between two metals on one substrate didn't: they were 0.44 eV off against 0.38, though 70% of those measured at 0.2 eV or more had the right sign. The works were compared with those of 62 pairs, mostly from liquid drops on ceramics or glass and then raised by 28% (the median by which the solid metals' calculated surface energies exceed their liquids' measured surface tensions), and were 0.76 J/m² too high on average, most of all on nitrides, SiC and diamond, and their differences were worse than predicting none (1.04 against 0.54 J/m²). The dipole is unchecked. Where two metals' barriers were calculated to differ by 0.65 eV or more, the measured difference was typically a third of that, so a ranking of metals is the calculation's, and may not hold in real contacts. The 25 electron barriers that were calculated at 0.6 eV or less, with 1.5 eV or more for holes, were 0.5 eV too low on average. About a fifth of the library was added after this comparison: most of its magnets, ordered alloys and semimetals, every crystal of over 24 atoms, and those with Pr, Nd or a noble gas. Eleven electron barriers with those metals, seven of them Cr's, were then 0.77 eV off, or 0.43 without Cr on BN, which was 2.2 eV too low. Three more were stopped unfinished.", "properties": {"electron barrier": {"bar": "missed, with an error in a change of substrate of 0.63 eV, against a bar of 0.40 and 1.31 for predicting no change", "least_change_taken_as_resolved": "0.65 eV"}, "hole barrier": {"bar": "missed, with an error in a change of substrate of 0.80 eV, against a bar of 0.40 and 1.71 for predicting no change", "least_change_taken_as_resolved": "0.8 eV"}}, "failed": {"a barrier's change between two metals on one substrate": "an error of 0.44 eV, against a bar of 0.40 and 0.38 for predicting no change", "work of separation": "an error in a change of 1.04 J/m², against a bar of 0.45 and 0.54 for predicting no change"}}, "known_limit": "Against measurements of liquid metals on crystals with a gap, this method's works of separation did worse than predicting no change. They are those of ideal, clean faces, and can be many times the measured ones, above all on diamond, SiC and nitrides. Our DFT code often warns that a k-mesh, which is shifted off Γ, lacks the crystal's symmetry. For 107 bulk crystals with that warning, the HSE06 gaps were within 0.1 eV of VASP's. Its effect on the slabs is untested.", "warnings": ["Nothing tests how far the two crystals would react in time, or whether this interface could be grown. Other faces, endings or oxygen contents can give very different values."], "substrate": {"formula": "SrBi2O4", "space_group": "C2/m", "lattice_lengths_A": [19.207, 4.337, 6.036], "face": "(100)", "cells_in_the_ending": 1, "outer_planes_before_relaxing": "BiO₂, Bi at 0.4 Å, O at 1.9 Å, O at 2.5 Å", "on_the_relaxed_bare_face": "each element's outermost atom lies at a depth of 0.0 Å for Bi, 0.3 Å for O and 3.1 Å for Sr", "hse06_gap_eV": 3.53, "r2scan_rvv10_gap_without_spin_orbit_coupling_eV": 2.99, "spin_orbit_coupling_included": true, "bare_ionisation_energy_eV": 5.38, "bare_electron_affinity_eV": 1.85}, "film": {"formula": "CuAl2", "space_group": "I4/mcm", "lattice_lengths_A": [5.99, 5.99, 4.791], "face": "(110)", "cells_in_the_ending": 1, "outer_planes_before_relaxing": "Al, Cu₂ at 0.8 Å, Al at 1.5 Å, Al₂ at 2.9 Å", "on_the_relaxed_bare_face": "each element's outermost atom lies at a depth of 0.0 Å for Al and 0.5 Å for Cu", "note": "The lattice lengths are the unstrained crystal's, and the bare levels the strained film's.", "bare_work_function_eV": 4.48}, "fit": "5 cells of CuAl₂(110) on 4 of SrBi₂O₄(100), with [1-10] along [010], in 104.7 Å² and 202 atoms; the film is strained by +2.4% and +0.8% in the plane and −1.1% along its normal", "values": {"electron_barrier_eV": 0.89, "hole_barrier_eV": 2.64, "work_of_separation_J_per_m2": 0.69, "shortest_distance_across_A": 1.82, "interface_dipole_eV": 1.74}, "standard_errors": {}, "definitions": {"electron_barrier_eV": "The substrate's conduction edge less the Fermi level.", "hole_barrier_eV": "The Fermi level less the substrate's valence edge.", "work_of_separation_J_per_m2": "The energy to part the interface into two relaxed slabs, with the film still strained.", "shortest_distance_across_A": "The shortest distance between an atom of the substrate and one of the film.", "interface_dipole_eV": "How far joining raises the film's levels against the substrate's, from where a common vacuum level puts them."}, "search": ["the learned potential PET-MAD, with D3's dispersion, relaxed 32 placings of 2 pairs of endings, and has a work of separation of 0.85 J/m² for this one", "SrBi₂O₄ ends, before relaxing and in one cell of its face, in BiO₂, Bi at 0.4 Å, O at 1.9 Å, O at 2.5 Å", "CuAl₂ ends, before relaxing and in one cell of its face, in Al, Cu₂ at 0.8 Å, Al at 1.5 Å, Al₂ at 2.9 Å"], "other_endings": ["in the same DFT with CuAl₂ ending in Al₂, Al at 1.3 Å, Cu₂ at 2.1 Å, Al at 2.9 Å, which ranks 0.26 J/m² behind: electron barrier 1.24 eV, hole barrier 2.30 eV, dipole +1.48 eV and work of separation 0.44 J/m², with a bare work function of 4.57 eV for CuAl₂ and Al–O nearest across (its joined cell's furthest atom, of O, moved 1.17 Å)"], "bonding": "shortest distance across 1.82 Å (Al–O, the film's atom first); contacts within 1.17 times their covalent radii and 0.7 Å of both atoms' shortest: Al–O 1.9 per nm² at 1.82 Å, Al–Bi 1.9 per nm² at 3.03–3.06 Å", "structure": {"cell_A": [[-8.675, 0.0, 0.0], [-4.337, -12.071, 0.0], [0.0, 0.0, 43.2]], "symbols": "Bi O O Bi O O Sr Sr O O Bi O O Bi Bi O O Bi O O Sr Sr O O Bi O O Bi Bi O O Bi O O Sr Sr O O Bi O O Bi Bi O O Bi O O Sr Sr O O Bi O O Bi Bi O O Bi O O Sr Sr O O Bi O O Bi Bi O O Bi O O Sr Sr O O Bi O O Bi Bi O O Bi O O Sr Sr O O Bi O O Bi Bi O O Bi O O Sr Sr O O Bi O O Bi Al Al Al Cu Cu Al Al Al Al Cu Cu Al Al Al Al Cu Cu Al Al Al Al Cu Cu Al Al Al Al Cu Cu Al Al Al Al Cu Cu Al Al Al Al Cu Cu Al Al Al Al Cu Cu Al Al Al Al Cu Cu Al Al Al Al Cu Cu Al Al Al Al Cu Cu Al Al Al Al Cu Cu Al Al Al Al Cu Cu Al Al Al Al Cu Cu Al Al Al Al Cu Cu Al", "substrate_atoms": 112, "positions_from_the_learned_potential_A": [[-6.51, -2.93, 6.71], [-8.67, -2.3, 7.01], [-6.5, -0.83, 7.06], [-8.68, -0.14, 7.14], [-6.5, -3.65, 8.61], [-4.34, -0.19, 9.15], [-8.67, -2.61, 9.77], [-6.5, -5.48, 10.29], [-6.51, -1.85, 10.92], [-8.67, -4.44, 11.46], [-6.51, -1.92, 12.94], [-8.67, -1.24, 13.08], [-6.51, -5.79, 13.09], [-4.34, -5.14, 13.37], [-8.67, -2.25, 16.26], [-6.51, -1.6, 16.55], [-8.67, -0.12, 16.56], [-6.51, -5.47, 16.7], [-4.34, -2.96, 18.18], [-6.51, -5.57, 18.71], [-6.51, -1.95, 19.27], [-8.66, -4.82, 19.82], [-8.54, -1.18, 20.52], [-6.5, -3.82, 20.94], [-4.23, -1.29, 22.53], [-6.51, -0.83, 23.43], [-8.64, -5.03, 22.56], [-6.51, -4.23, 22.92], [-2.17, -2.93, 6.71], [-4.33, -2.3, 7.01], [-2.17, -0.83, 7.06], [-4.34, -0.14, 7.14], [-2.17, -3.65, 8.61], [-8.67, -0.19, 9.15], [-4.34, -2.61, 9.77], [-2.17, -5.48, 10.29], [-2.17, -1.85, 10.92], [-4.34, -4.44, 11.46], [-2.17, -1.92, 12.94], [-4.34, -1.24, 13.08], [-2.17, -5.79, 13.09], [-8.67, -5.14, 13.37], [-4.34, -2.25, 16.26], [-2.17, -1.6, 16.55], [-4.34, -0.12, 16.56], [-2.17, -5.47, 16.7], [-8.67, -2.96, 18.18], [-2.17, -5.59, 18.73], [-2.17, -1.9, 19.3], [-4.36, -4.82, 19.82], [-4.47, -1.18, 20.53], [-2.17, -3.67, 20.99], [-8.79, -1.29, 22.53], [-2.17, -0.54, 22.35], [-4.37, -5.04, 22.57], [-2.17, -4.44, 22.86], [-6.51, -8.97, 6.71], [-8.67, -8.34, 7.01], [-6.5, -6.86, 7.06], [-8.68, -6.18, 7.14], [-6.5, -9.69, 8.61], [-4.34, -6.23, 9.15], [-8.67, -8.64, 9.77], [-6.5, -11.51, 10.29], [-6.51, -7.88, 10.92], [-8.67, -10.47, 11.46], [-6.51, -7.96, 12.94], [-8.67, -7.27, 13.08], [-6.51, -11.83, 13.09], [-4.34, -11.18, 13.37], [-8.67, -8.29, 16.26], [-6.51, -7.64, 16.55], [-8.67, -6.16, 16.56], [-6.51, -11.51, 16.7], [-4.34, -8.99, 18.18], [-6.51, -11.59, 18.72], [-6.51, -7.99, 19.29], [-8.7, -10.85, 19.86], [-8.56, -7.2, 20.58], [-6.51, -9.79, 21.0], [-4.29, -7.19, 22.6], [-6.5, -6.45, 23.47], [-8.73, -11.22, 22.6], [-6.51, -10.54, 22.86], [-10.84, -8.97, 6.71], [-4.33, -8.34, 7.01], [-10.84, -6.86, 7.06], [-4.34, -6.18, 7.14], [-10.84, -9.69, 8.61], [-8.67, -6.23, 9.15], [-4.34, -8.64, 9.77], [-10.84, -11.51, 10.29], [-10.84, -7.88, 10.92], [-4.34, -10.47, 11.46], [-10.84, -7.96, 12.94], [-4.34, -7.27, 13.08], [-10.84, -11.83, 13.09], [-8.67, -11.18, 13.37], [-4.34, -8.29, 16.26], [-10.84, -7.64, 16.55], [-4.34, -6.16, 16.56], [-10.84, -11.51, 16.7], [-8.67, -8.99, 18.18], [-10.84, -11.58, 18.72], [-10.84, -7.96, 19.37], [-4.32, -10.85, 19.85], [-4.46, -7.2, 20.58], [-10.84, -9.78, 21.12], [-8.72, -7.19, 22.6], [-10.84, -6.54, 22.47], [-4.29, -11.22, 22.6], [-10.85, -10.53, 23.03], [-7.9, -1.34, 36.48], [-5.13, -1.35, 36.49], [-6.51, -3.76, 35.2], [-8.68, -0.13, 34.38], [-8.68, -2.55, 34.38], [-6.52, -1.34, 33.7], [-7.87, -3.76, 32.31], [-5.16, -3.76, 32.31], [-6.51, -1.34, 30.98], [-8.67, -2.56, 30.24], [-8.68, -0.14, 30.26], [-6.51, -3.75, 29.38], [-7.88, -1.35, 28.16], [-5.15, -1.35, 28.16], [-6.51, -3.76, 26.58], [-4.37, -2.54, 26.05], [-4.37, -4.97, 26.06], [-6.51, -1.25, 25.18], [-7.9, -11.0, 36.48], [-5.13, -11.01, 36.49], [-2.18, -1.34, 35.2], [-8.68, -9.79, 34.38], [-4.35, -0.14, 34.38], [-6.52, -11.0, 33.7], [-3.54, -1.34, 32.31], [-0.82, -1.34, 32.31], [-6.51, -11.0, 30.98], [-4.34, -0.15, 30.26], [-8.68, -9.79, 30.25], [-2.17, -1.35, 29.51], [-7.9, -11.01, 28.23], [-5.12, -11.01, 28.23], [-2.17, -1.36, 26.78], [-8.68, -0.14, 26.12], [-8.65, -2.54, 26.04], [-6.51, -10.98, 25.85], [-3.56, -8.59, 36.48], [-9.47, -8.59, 36.49], [-10.85, -11.0, 35.2], [-4.34, -7.38, 34.38], [-4.35, -9.79, 34.38], [-10.85, -8.59, 33.7], [-12.21, -11.0, 32.31], [-9.49, -11.0, 32.31], [-10.85, -8.58, 30.98], [-4.34, -9.79, 30.25], [-4.35, -7.37, 30.26], [-10.85, -11.02, 29.52], [-3.55, -8.57, 28.21], [-9.47, -8.57, 28.21], [-10.85, -11.12, 26.81], [-8.69, -9.79, 26.14], [-4.34, -0.15, 26.12], [-10.85, -8.6, 25.75], [-7.9, -6.17, 36.48], [-5.13, -6.18, 36.49], [-6.51, -8.58, 35.2], [-8.68, -4.96, 34.38], [-8.68, -7.38, 34.38], [-6.52, -6.17, 33.7], [-7.87, -8.59, 32.31], [-5.16, -8.58, 32.31], [-6.51, -6.17, 30.98], [-8.68, -7.37, 30.26], [-8.68, -4.96, 30.24], [-6.51, -8.57, 29.5], [-7.87, -6.17, 28.16], [-5.15, -6.17, 28.16], [-6.51, -8.49, 26.79], [-4.33, -7.38, 26.11], [-4.33, -9.79, 26.14], [-6.51, -6.3, 25.26], [-3.56, -3.76, 36.48], [-9.47, -3.76, 36.49], [-10.85, -6.17, 35.2], [-4.34, -2.55, 34.38], [-4.35, -4.96, 34.38], [-2.18, -3.76, 33.7], [-3.54, -6.17, 32.31], [-9.49, -6.17, 32.31], [-2.18, -3.75, 30.98], [-4.35, -4.96, 30.24], [-4.35, -2.56, 30.24], [-10.85, -6.16, 29.5], [-3.57, -3.76, 28.16], [-9.45, -3.76, 28.16], [-10.85, -6.15, 26.78], [-8.66, -4.98, 26.06], [-8.69, -7.38, 26.1], [-2.17, -3.74, 25.74]], "relaxed_positions_A": [[-6.51, -2.93, 6.71], [-8.67, -2.3, 7.01], [-6.5, -0.83, 7.06], [-8.68, -0.14, 7.14], [-6.5, -3.65, 8.61], [-4.34, -0.19, 9.15], [-8.67, -2.61, 9.77], [-6.5, -5.48, 10.29], [-6.51, -1.85, 10.92], [-8.67, -4.44, 11.46], [-6.51, -1.92, 12.94], [-8.67, -1.24, 13.08], [-6.51, -5.79, 13.09], [-4.34, -5.14, 13.37], [-8.67, -2.25, 16.26], [-6.51, -1.6, 16.55], [-8.67, -0.12, 16.56], [-6.51, -5.47, 16.7], [-4.34, -2.96, 18.18], [-6.51, -5.56, 18.7], [-6.51, -1.95, 19.27], [-8.66, -4.81, 19.84], [-8.55, -1.18, 20.49], [-6.51, -3.8, 20.94], [-4.24, -1.3, 22.5], [-6.51, -0.85, 23.42], [-8.64, -5.05, 22.51], [-6.51, -4.24, 22.93], [-2.17, -2.93, 6.71], [-4.33, -2.3, 7.01], [-2.17, -0.83, 7.06], [-4.34, -0.14, 7.14], [-2.17, -3.65, 8.61], [-8.67, -0.19, 9.15], [-4.34, -2.61, 9.77], [-2.17, -5.48, 10.29], [-2.17, -1.85, 10.92], [-4.34, -4.44, 11.46], [-2.17, -1.92, 12.94], [-4.34, -1.24, 13.08], [-2.17, -5.79, 13.09], [-8.67, -5.14, 13.37], [-4.34, -2.25, 16.26], [-2.17, -1.6, 16.55], [-4.34, -0.12, 16.56], [-2.17, -5.47, 16.7], [-8.67, -2.96, 18.18], [-2.17, -5.57, 18.72], [-2.17, -1.89, 19.32], [-4.36, -4.81, 19.84], [-4.46, -1.18, 20.49], [-2.17, -3.65, 20.99], [-8.78, -1.3, 22.49], [-2.17, -0.54, 22.29], [-4.38, -5.05, 22.51], [-2.17, -4.46, 22.85], [-6.51, -8.97, 6.71], [-8.67, -8.34, 7.01], [-6.5, -6.86, 7.06], [-8.68, -6.18, 7.14], [-6.5, -9.69, 8.61], [-4.34, -6.23, 9.15], [-8.67, -8.64, 9.77], [-6.5, -11.51, 10.29], [-6.51, -7.88, 10.92], [-8.67, -10.47, 11.46], [-6.51, -7.96, 12.94], [-8.67, -7.27, 13.08], [-6.51, -11.83, 13.09], [-4.34, -11.18, 13.37], [-8.67, -8.29, 16.26], [-6.51, -7.64, 16.55], [-8.67, -6.16, 16.56], [-6.51, -11.51, 16.7], [-4.34, -8.99, 18.18], [-6.51, -11.57, 18.72], [-6.51, -7.98, 19.28], [-8.7, -10.84, 19.88], [-8.56, -7.2, 20.54], [-6.51, -9.77, 20.99], [-4.3, -7.21, 22.56], [-6.51, -6.45, 23.46], [-8.73, -11.22, 22.55], [-6.51, -10.54, 22.85], [-10.84, -8.97, 6.71], [-4.33, -8.34, 7.01], [-10.84, -6.86, 7.06], [-4.34, -6.18, 7.14], [-10.84, -9.69, 8.61], [-8.67, -6.23, 9.15], [-4.34, -8.64, 9.77], [-10.84, -11.51, 10.29], [-10.84, -7.88, 10.92], [-4.34, -10.47, 11.46], [-10.84, -7.96, 12.94], [-4.34, -7.27, 13.08], [-10.84, -11.83, 13.09], [-8.67, -11.18, 13.37], [-4.34, -8.29, 16.26], [-10.84, -7.64, 16.55], [-4.34, -6.16, 16.56], [-10.84, -11.51, 16.7], [-8.67, -8.99, 18.18], [-10.84, -11.56, 18.71], [-10.84, -7.95, 19.39], [-4.31, -10.84, 19.88], [-4.45, -7.2, 20.54], [-10.85, -9.76, 21.14], [-8.72, -7.21, 22.56], [-10.85, -6.56, 22.39], [-4.28, -11.22, 22.55], [-10.85, -10.54, 23.05], [-7.89, -1.35, 36.57], [-5.13, -1.36, 36.57], [-6.51, -3.77, 35.29], [-8.68, -0.14, 34.47], [-8.68, -2.56, 34.47], [-6.51, -1.35, 33.79], [-7.87, -3.77, 32.4], [-5.15, -3.76, 32.4], [-6.51, -1.35, 31.07], [-8.66, -2.56, 30.32], [-8.68, -0.15, 30.33], [-6.51, -3.76, 29.48], [-7.89, -1.36, 28.21], [-5.14, -1.36, 28.21], [-6.51, -3.77, 26.57], [-4.37, -2.54, 26.1], [-4.37, -4.99, 26.1], [-6.51, -1.23, 25.19], [-7.89, -11.01, 36.57], [-5.13, -11.01, 36.57], [-2.17, -1.35, 35.29], [-8.68, -9.8, 34.47], [-4.34, -0.14, 34.47], [-6.51, -11.01, 33.79], [-3.53, -1.35, 32.4], [-0.81, -1.35, 32.4], [-6.51, -11.01, 31.07], [-4.35, -0.15, 30.33], [-8.68, -9.8, 30.32], [-2.17, -1.37, 29.59], [-7.9, -11.02, 28.28], [-5.12, -11.0, 28.28], [-2.17, -1.37, 26.86], [-8.67, -0.15, 26.17], [-8.65, -2.54, 26.09], [-6.51, -11.0, 25.88], [-3.56, -8.59, 36.57], [-9.47, -8.6, 36.57], [-10.85, -11.01, 35.29], [-4.34, -7.39, 34.47], [-4.34, -9.8, 34.47], [-10.85, -8.6, 33.79], [-12.21, -11.01, 32.4], [-9.49, -11.01, 32.4], [-10.85, -8.59, 31.07], [-4.34, -9.8, 30.33], [-4.34, -7.38, 30.32], [-10.85, -11.02, 29.57], [-3.56, -8.6, 28.26], [-9.47, -8.58, 28.26], [-10.85, -11.1, 26.85], [-8.69, -9.8, 26.19], [-4.35, -0.15, 26.17], [-10.84, -8.6, 25.77], [-7.89, -6.18, 36.57], [-5.13, -6.19, 36.57], [-6.51, -8.59, 35.29], [-8.68, -4.97, 34.47], [-8.68, -7.39, 34.47], [-6.51, -6.18, 33.79], [-7.87, -8.59, 32.4], [-5.15, -8.59, 32.4], [-6.51, -6.18, 31.07], [-8.67, -7.38, 30.33], [-8.67, -4.96, 30.31], [-6.51, -8.58, 29.56], [-7.87, -6.17, 28.21], [-5.13, -6.17, 28.21], [-6.51, -8.52, 26.83], [-4.34, -7.39, 26.16], [-4.33, -9.8, 26.18], [-6.51, -6.33, 25.27], [-3.56, -3.77, 36.57], [-9.47, -3.77, 36.57], [-10.85, -6.18, 35.29], [-4.34, -2.56, 34.47], [-4.34, -4.97, 34.47], [-2.17, -3.77, 33.79], [-3.53, -6.18, 32.4], [-9.49, -6.18, 32.4], [-2.17, -3.76, 31.07], [-4.35, -4.97, 30.32], [-4.35, -2.56, 30.31], [-10.85, -6.16, 29.57], [-3.57, -3.78, 28.22], [-9.45, -3.75, 28.22], [-10.85, -6.16, 26.84], [-8.65, -4.98, 26.12], [-8.68, -7.39, 26.16], [-2.17, -3.75, 25.79]], "largest_force_eV_per_A": 0.079}, "run_times": ["structure search with the learned potential PET-MAD and D3 (202 atoms): 440 s on 16 vCPUs (AMD EPYC).", "r²SCAN+rVV10 potentials and edges of a bulk crystal in our DFT code (14 atoms): 9 s on 16 vCPUs (AMD EPYC).", "HSE06 band edges of a bulk crystal in our DFT code (14 atoms): 13 s on 16 vCPUs (AMD EPYC).", "r²SCAN+rVV10 relaxation of a slab in our DFT code, 5 runs (90 to 202 atoms): 74 to 923 s each on 16 vCPUs (Intel Xeon).", "r²SCAN+rVV10 single point of a slab in our DFT code, 2 runs (202 atoms): 270 to 420 s each on 60 vCPUs (AMD EPYC, Intel Xeon).", "r²SCAN+rVV10 single point of a slab in our DFT code, 3 runs (90 to 112 atoms): 93 to 220 s each on 16 vCPUs (Intel Xeon)."]}